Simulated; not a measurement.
{"property": "nucleation of a metal on a surface: a small cluster, flat against heaped", "metal": "Ni", "atoms": 3, "substrate": "Si(111), with one CH₃ on each top Si atom", "series": ["Ni clusters on Si(111), with one CH₃ on each top Si atom, by the number of atoms", "Clusters of 3 atoms on Si(111), with one CH₃ on each top Si atom, by the metal", "Clusters of 3 Ni atoms, by the substrate"], "slab": "The slab was cut from the bulk crystal, with 3 bilayers and an H-capped back. The lowest bilayer and its H are held. Its cell has 99 atoms. A cluster on top may be only metastable, and bindings can't be compared between metals here.", "method": "Plane-wave PAW DFT, with a dipole correction, a 2×2 k-mesh and 0.03 eV of Gaussian smearing, from which the energies are extrapolated to none. r²SCAN+rVV10 (cutoff 510 eV) chose the structures. PBEsol (510 eV) and rev-vdW-DF2 (510 eV) relaxed those again wherever they give a value, with no wider search. All are on r²SCAN+rVV10's lattice. In the DFT code each final energy had a search for lower electronic states with collinear spins, which doesn't try every magnetic order. There is no spin–orbit, zero-point or thermal term, and no vibrations were calculated. The free atom is in each method's lowest state, which needn't be the real atom's.", "search": "The learned potentials PET-MAD-S v1.6.0 and PET-OMat-S v1.0.0 (with D3) and a third one relaxed 474 random, grown and altered starts, some of them as deep as the lone adatom, and any that split or came within 4.3 Å of its periodic image was dropped. r²SCAN+rVV10 at 450 eV on a 1×1 k-mesh shifted off Γ began to relax 30 of their low structures, and went on with 11, of which 6 had the full settings. A potential also chose some of the relaxations' steps, but every structure here ends on DFT's own forces (at most 0.06 eV/Å, or 0.08 in the other relaxed methods).", "definitions": "A cluster is heaped if an atom sits on top of others, or stands over 1.2 Å above one and clearly further from the slab, so an upright one counts. Any other is called flat, and can be tilted, puckered or even three-dimensional. Either may be a saddle. One under which a bond of the slab has parted counts apart, as reacted. Reactions, alloying and defects weren't searched for. But for their difference, the energies are of the lower of flat and heaped, and a positive binding is a gain.", "known_errors": "This method missed our own marks against measurements. In r²SCAN+rVV10, dimers' binding on metals had a median error of 47% (0.09 eV; always guessing the measured median gives 34%), too strong in 6 of 14, with the right sign in 10 of 11 changes over 0.1 eV. Lone atoms' binding, nearly all on metals, had a median error of 26% (0.53 eV; always guessing the measured median gives 15%), too strong in 21 of 26, with the right sign in 48 of 62 changes over 0.1 eV. Whether the flat cluster of six is the lower gave the observed wetting in 50 of 59 pairs, and wrongly said 'wets' in 9 and 'does not wet' in 0, while guessing that metals alone are wetted gets 50. No nitride, silica or passivated face was among these. A search of twice the effort from another seed, on 25 random pairs of this sort, ended over 0.1 eV lower for 8 of 129 structures and as much higher for 1 (by at most 1.2 eV, or 11% of that one's binding against free atoms). It found 6 forms that the first hadn't, and missed 3. With a denser mesh (and a metal one layer thicker) or a wider sheet, the binding per atom of 12 clusters of four against free atoms moved by at most 0.09 eV (2%). Heaped less flat moved by at most 0.11 eV (10% of its mean size), but for one case whose new search missed the lowest heap, by 2.0 eV.", "doubts": ["Some of these results are doubtful; see the notes after them."], "note": "Its flat form's atoms differ in height by 1.7 Å, so that form isn't a level layer.", "energies_eV": {"binding per atom, against lone adatoms": {"r²SCAN+rVV10": 0.14, "PBEsol": 0.17, "rev-vdW-DF2": 0.17}, "binding of the last atom, against a lone adatom": {"r²SCAN+rVV10": 0.41, "PBEsol": 0.41, "rev-vdW-DF2": 0.43}, "energy per atom over the bulk metal": {"r²SCAN+rVV10": 0.66, "PBEsol": 0.33, "rev-vdW-DF2": 0.64}, "binding per atom, against free atoms": {"r²SCAN+rVV10": 4.19, "PBEsol": 5.13, "rev-vdW-DF2": 4.24}}, "agreement_on_the_sign": {"binding per atom, against lone adatoms": "all 3 methods agree"}, "changes_of_form": ["In PBEsol the heaped cluster fell apart."], "structures_in_r²SCAN+rVV10": {"surface_cell_ang": [[11.53, 0.0], [-5.77, 9.99]], "flat": {"shape": "planar", "raised_atoms": 0, "distances_between_neighbours_ang": [2.63, 2.63], "each_atom's_nearest_in_the_slab_ang": ["Si 2.24, Si 2.46, Si 2.46, Si 2.51, Si 2.51, Si 2.55", "Si 2.26, Si 2.28, Si 2.33, Si 2.34, Si 2.40, Si 2.40", "Si 2.26, Si 2.28, Si 2.33, Si 2.34, Si 2.40, Si 2.40"], "heights_over_the_clean_slab's_highest_atom_but_H_ang": [-4.37, -2.65, -2.65], "largest_move_of_a_slab_atom_but_H_ang": 0.22, "atoms'_Hirshfeld_moments_muB": [0.0, 0.0, 0.0], "moment_of_the_cell_muB": 0.0, "highest_filled_and_lowest_empty_level_on_the_mesh_from_the_vacuum_eV": [-3.43, -2.98], "binding_within_the_cluster_lifted_off_and_frozen_eV": 2.95, "binding_of_that_frozen_cluster_to_the_slab_eV": 9.62, "distance_to_its_periodic_image_ang": 7.8, "atoms_from_its_middle_ang": ["Ni 0.41 -0.24 -1.15", "Ni 0.72 1.73 0.57", "Ni -1.13 -1.49 0.58"], "nearest_slab_atoms_ang": ["Si -1.41 0.81 -1.90", "Si -1.31 0.75 0.46", "Si 0.82 -2.67 0.56", "Si 2.72 0.63 0.56", "Si 0.73 4.06 0.54", "Si -3.15 -2.67 0.54", "Si 0.77 -0.44 1.43", "Si 2.67 2.89 1.35", "Si -3.13 -0.45 1.38", "Si -1.19 2.93 1.39", "Si -1.16 -3.76 1.36", "Si 2.60 0.66 -1.80", "Si 0.73 -2.59 -1.80", "Si 0.63 1.80 -2.59", "Si -1.24 -1.45 -2.59", "Si 2.66 -1.54 -2.61", "Si 0.70 4.03 -1.81", "Si -3.14 -2.62 -1.81", "H -0.75 -2.87 3.66"]}, "heaped": {"shape": "planar", "raised_atoms": 1, "distances_between_neighbours_ang": [2.46, 3.24], "each_atom's_nearest_in_the_slab_ang": ["Si 2.28, Si 2.28, Si 2.34, Si 2.36, Si 2.37, Si 2.37", "Si 2.27, Si 2.29, Si 2.30, Si 2.32, Si 2.36, Si 2.37", "H 1.78, H 1.80, C 2.17, C 2.19, Si 2.26, Si 2.30, Si 2.33"], "heights_over_the_clean_slab's_highest_atom_but_H_ang": [-2.61, -2.51, -0.64], "largest_move_of_a_slab_atom_but_H_ang": 0.19, "bader_charge_e": -0.67, "atoms'_Hirshfeld_moments_muB": [0.0, 0.0, 0.0], "moment_of_the_cell_muB": 0.0, "highest_filled_and_lowest_empty_level_on_the_mesh_from_the_vacuum_eV": [-3.07, -2.63], "binding_within_the_cluster_lifted_off_and_frozen_eV": 2.42, "binding_of_that_frozen_cluster_to_the_slab_eV": 8.61, "distance_to_its_periodic_image_ang": 7.7, "atoms_from_its_middle_ang": ["Ni 1.07 1.36 -0.69", "Ni -0.86 -1.97 -0.59", "Ni -0.21 0.61 1.28"], "nearest_slab_atoms_ang": ["H -0.85 1.56 2.64", "H 0.46 -0.30 2.68", "C -0.84 2.53 2.06", "C 1.14 -0.94 2.04", "Si -1.04 0.29 -0.80", "Si 1.08 3.63 -0.77", "Si 3.03 0.20 -0.79", "Si 1.10 -3.13 -0.75", "Si 1.08 -0.88 0.08", "Si -2.83 -3.14 -0.77", "Si -0.84 2.51 0.11", "Si 3.01 2.45 0.05", "Si -0.86 -4.24 0.07", "Si -2.88 -0.91 0.08", "H -1.92 -1.03 2.40", "H 0.01 3.08 2.46", "H 2.14 -0.70 2.40", "H 0.87 -1.95 2.34", "H 2.39 1.68 2.35", "H -1.77 3.01 2.39", "C -2.92 -0.89 1.99", "Si 1.08 1.36 -3.89", "Si -0.85 0.25 -3.13", "Si 1.07 3.59 -3.12", "Si -0.85 -1.98 -3.89", "H -1.33 -3.37 2.37", "Si 3.01 0.23 -3.14", "H -3.31 0.06 2.37", "Si -2.78 -3.09 -3.12", "Si 1.08 -3.10 -3.11"]}}, "lone_adatom": {"binding_against_the_free_atom_eV": {"r²SCAN+rVV10": 4.04, "PBEsol": 4.96, "rev-vdW-DF2": 4.07}, "in_r²SCAN+rVV10": {"each_atom's_nearest_in_the_slab_ang": ["Si 2.28, Si 2.28, Si 2.28, Si 2.36, Si 2.36, Si 2.36"], "heights_over_the_clean_slab's_highest_atom_but_H_ang": [-2.61], "largest_move_of_a_slab_atom_but_H_ang": 0.06, "bader_charge_e": -0.28, "atoms'_Hirshfeld_moments_muB": [0.0], "moment_of_the_cell_muB": 0.0, "highest_filled_and_lowest_empty_level_on_the_mesh_from_the_vacuum_eV": [-3.67, -2.8]}}, "free_atom's_unpaired_electrons": {"r²SCAN+rVV10": 2.0, "PBEsol": 2.0, "rev-vdW-DF2": 2.0, "HSE06+D3(BJ)": 2.0}, "bulk_metal_cohesive_energy_eV": {"r²SCAN+rVV10": 4.85, "PBEsol": 5.46, "rev-vdW-DF2": 4.88}, "clean_slab_in_r²SCAN+rVV10": {"band_edges_from_the_vacuum_on_a_3x3_mesh_through_Gamma_eV": [-3.96, -2.72]}, "other_runs": "Those of the lone adatom, the clean slab and the other references are in this pair's record of two atoms, and each smaller cluster's in its own.", "notes_on_the_results": {"doubts": ["The lone adatom lies 2.6 Å below the slab's highest atom but H, and so in the surface or a hollow of it.", "An atom of the flat cluster of 2 lies 4.8 Å below the slab's highest atom but H, and so in the surface or a hollow of it.", "An atom of the heaped cluster of 2 lies 2.7 Å below the slab's highest atom but H, and so in the surface or a hollow of it.", "An atom of the flat cluster lies 4.4 Å below the slab's highest atom but H, and so in the surface or a hollow of it.", "An atom of the heaped cluster lies 2.6 Å below the slab's highest atom but H, and so in the surface or a hollow of it.", "The cluster that the energies use lies wholly beneath the slab's top layer, so they say nothing of how the metal binds to this surface or wets it.", "The flat cluster lies down in the surface or beneath it, and the heaped one higher, so heaped less flat compares two places, and isn't a preference of shape.", "With 3 Ni, a heaped structure that was about 1.1 eV lower on the rough settings didn't keep that form as it was relaxed further. So the heaped one that is left lies high, and the energies that would rest on it are left out.", "The program questioned the state or energy of the free atom in rev-vdW-DF2 (unconfirmed_state)."]}, "run_times": ["relaxations with a learned potential, and not DFT, 3 runs (102 atoms): 1 to 16 s each on one shared H100.", "search for a cluster's structures on the learned potential PET-MAD-S v1.6.0 (102 atoms): 982 s on 8 vCPUs (AMD EPYC).", "search for a cluster's structures on the learned potential PET-OMat-S v1.0.0 (102 atoms): 814 s on 8 vCPUs (AMD EPYC).", "r²SCAN+rVV10 points of a first look at a cluster (first steps chosen on PET-MAD-S v1.6.0, corrected to them), in the DFT code, 10 runs (102 atoms): 71 to 241 s each on 8 vCPUs (AMD EPYC, Intel Xeon).", "r²SCAN+rVV10 points of a first look at a cluster (first steps chosen on PET-OMat-S v1.0.0, corrected to them), in the DFT code, 12 runs (102 atoms): 82 to 231 s each on 8 vCPUs (AMD EPYC, AMD EPYC 9755, Intel Xeon).", "r²SCAN+rVV10 points of a first look at a cluster, in the DFT code (102 atoms): 174 s on 8 vCPUs (AMD EPYC).", "r²SCAN+rVV10 points that relax a cluster (first steps chosen on PET-MAD-S v1.6.0, corrected to them), in the DFT code, 3 runs (102 atoms): 58 to 250 s each on 8 vCPUs (AMD EPYC, Intel Xeon).", "r²SCAN+rVV10 points that relax a cluster (first steps chosen on PET-OMat-S v1.0.0, corrected to them), in the DFT code, 5 runs (102 atoms): 24 to 82 s each on 8 vCPUs (AMD EPYC, Intel Xeon).", "r²SCAN+rVV10 points that relax a cluster, with the search for lower states (first steps chosen on PET-MAD-S v1.6.0, corrected to them), in the DFT code (102 atoms): 301 s on 16 vCPUs (AMD EPYC).", "r²SCAN+rVV10 points that relax a cluster, with the search for lower states (first steps chosen on PET-OMat-S v1.0.0, corrected to them), in the DFT code, 4 runs (102 atoms): 296 to 541 s each on 16 vCPUs (AMD EPYC, AMD EPYC 9755, Intel Xeon).", "r²SCAN+rVV10 points that relax a cluster, in the DFT code (102 atoms): 204 s on 8 vCPUs (AMD EPYC).", "r²SCAN+rVV10 points that relax a cluster, with the search for lower states, in the DFT code (102 atoms): 881 s on 16 vCPUs (AMD EPYC 9755).", "search for a cluster's structures at the lone adatom's depth, on the learned potential PET-MAD-S v1.6.0, 2 runs (102 atoms): 109 to 156 s each on 16 vCPUs (AMD EPYC, Intel Xeon).", "search for a cluster's structures at the lone adatom's depth, on the learned potential PET-OMat-S v1.0.0, 2 runs (102 atoms): 147 to 187 s each on 16 vCPUs (AMD EPYC).", "r²SCAN+rVV10 points of a first look at a cluster (first steps chosen on PET-MAD-S v1.6.0, corrected to them), in the DFT code, 3 runs (102 atoms): 23 to 29 s each on one H100.", "r²SCAN+rVV10 points of a first look at a cluster (first steps chosen on PET-OMat-S v1.0.0, corrected to them), in the DFT code, 2 runs (102 atoms): 17 to 19 s each on one H100.", "r²SCAN+rVV10 points that relax a cluster (first steps chosen on PET-MAD-S v1.6.0, corrected to them), in the DFT code (102 atoms): 33 s on one H100.", "r²SCAN+rVV10 points that relax a cluster (first steps chosen on PET-OMat-S v1.0.0, corrected to them), in the DFT code (102 atoms): 16 s on one H100.", "PBEsol points that relax a cluster, with the search for lower states (first steps chosen on PET-MAD-S v1.6.0, corrected to them), in the DFT code (102 atoms): 183 s on 16 vCPUs (AMD EPYC 9755).", "rev-vdW-DF2 points that relax a cluster, with the search for lower states (first steps chosen on PET-MAD-S v1.6.0, corrected to them), in the DFT code (102 atoms): 261 s on 16 vCPUs (Intel Xeon).", "r²SCAN+rVV10 single points of a cluster lifted off its slab, with the search for lower states, in the DFT code, 2 runs (3 atoms): 810 to 1,594 s each on 8 vCPUs (AMD EPYC, Intel Xeon).", "PBEsol points that relax a cluster, with the search for lower states (first steps chosen on PET-OMat-S v1.0.0, corrected to them), in the DFT code (102 atoms): 170 s on 16 vCPUs (Intel Xeon).", "rev-vdW-DF2 points that relax a cluster, with the search for lower states (first steps chosen on PET-OMat-S v1.0.0, corrected to them), in the DFT code (102 atoms): 109 s on 16 vCPUs (AMD EPYC).", "r²SCAN+rVV10 points that relax a cluster, with the search for lower states, in the DFT code (102 atoms): 46 s on one H100."]}